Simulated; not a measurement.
{"material": "P-3m1 TiTe₂(0001) on P-3c1 Mg₄Ta₂O₉(0001)", "family": "metals on semiconductors and insulators", "design": {"substrate": "Mg4Ta2O9", "film": "TiTe2", "fit": 1}, "method": "One abrupt interface between two stoichiometric slabs in vacuum, at 0 K, with the film strained to the substrate. Indices are on the axes of each space group's standard setting. Each crystal was relaxed beforehand in r²SCAN+rVV10 in VASP. The learned potential PET-MAD ranked its faces and endings, and with D3 chose the arrangement, and but for magnetic metals and some other magnets set the film's thinning and inner displacements and each slab's far face, which DFT holds as they are. r²SCAN+rVV10 in our DFT code (PAW, 480 eV, dipole correction) relaxed up to 6 Å on each side of the interface, and the same atoms of each slab alone, for up to three pairs of endings. The values are those of the pair with the highest work of separation less the cost of its two cuts, which is the potential's less what the bare slabs gain in DFT. Band edges are those of the unstrained bulk crystals in HSE06, plus any spin–orbit shift from r²SCAN in VASP, lined up by the atoms' potentials in each slab's middle, and followed to the interface along any field there.", "check_against_measurements": {"summary": "The barriers were compared with published measurements on 249 pairs, whatever face was measured and with a pair's two barriers related by its measured gap, and were 0.45 eV off for electrons and 0.53 for holes (root mean square), with the largest misses on wide gaps. Their differences between two substrates under one metal beat predicting none, though for electrons only narrowly without the gaps of over 5 eV, but those between two metals on one substrate didn't: they were 0.44 eV off against 0.38, though 70% of those measured at 0.2 eV or more had the right sign. The works were compared with those of 62 pairs, mostly from liquid drops on ceramics or glass and then raised by 28% (the median by which the solid metals' calculated surface energies exceed their liquids' measured surface tensions), and were 0.76 J/m² too high on average, most of all on nitrides, SiC and diamond, and their differences were worse than predicting none (1.04 against 0.54 J/m²). The dipole is unchecked. Where two metals' barriers were calculated to differ by 0.65 eV or more, the measured difference was typically a third of that, so a ranking of metals is the calculation's, and may not hold in real contacts. The 25 electron barriers that were calculated at 0.6 eV or less, with 1.5 eV or more for holes, were 0.5 eV too low on average. About a fifth of the library was added after this comparison: most of its magnets, ordered alloys and semimetals, every crystal of over 24 atoms, and those with Pr, Nd or a noble gas. Eleven electron barriers with those metals, seven of them Cr's, were then 0.77 eV off, or 0.43 without Cr on BN, which was 2.2 eV too low. Three more were stopped unfinished.", "properties": {"electron barrier": {"bar": "missed, with an error in a change of substrate of 0.63 eV, against a bar of 0.40 and 1.31 for predicting no change", "least_change_taken_as_resolved": "0.65 eV"}, "hole barrier": {"bar": "missed, with an error in a change of substrate of 0.80 eV, against a bar of 0.40 and 1.71 for predicting no change", "least_change_taken_as_resolved": "0.8 eV"}}, "failed": {"a barrier's change between two metals on one substrate": "an error of 0.44 eV, against a bar of 0.40 and 0.38 for predicting no change", "work of separation": "an error in a change of 1.04 J/m², against a bar of 0.45 and 0.54 for predicting no change"}}, "known_limit": "Against measurements of liquid metals on crystals with a gap, this method's works of separation did worse than predicting no change. They are those of ideal, clean faces, and can be many times the measured ones, above all on diamond, SiC and nitrides.", "warnings": ["Only those faces of Mg₄Ta₂O₉ that have small cells were tried, so it may have one of lower energy.", "Nothing tests whether the two crystals would react, or whether this interface could be grown. Other faces, endings or oxygen contents can give very different values."], "substrate": {"formula": "Mg4Ta2O9", "space_group": "P-3c1", "lattice_lengths_A": [5.135, 5.135, 13.96], "face": "(0001)", "cells_in_the_ending": 1, "outer_planes_before_relaxing": "Mg, O₃ at 1.0 Å, Ta at 1.8 Å, Mg at 2.4 Å", "hse06_gap_eV": 5.89, "r2scan_rvv10_gap_without_spin_orbit_coupling_eV": 4.82, "spin_orbit_coupling_included": true, "bare_ionisation_energy_eV": 6.44, "bare_electron_affinity_eV": 0.55}, "film": {"formula": "TiTe2", "space_group": "P-3m1", "lattice_lengths_A": [3.782, 3.782, 6.66], "face": "(0001)", "cells_in_the_ending": 1, "outer_planes_before_relaxing": "Te, Ti at 1.7 Å", "note": "The lattice lengths are the unstrained crystal's, and the bare levels the strained film's.", "bare_work_function_eV": 5.1}, "fit": "7 cells of TiTe₂(0001) on 4 of Mg₄Ta₂O₉(0001), with [41-50] along [11-20], in 91.4 Å² and 222 atoms; the film is strained by +2.6% and +2.6% in the plane and −3.3% along its normal", "values": {"electron_barrier_eV": 4.56, "hole_barrier_eV": 1.33, "work_of_separation_J_per_m2": 0.38, "shortest_distance_across_A": 3.05, "interface_dipole_eV": -0.01}, "standard_errors": {}, "definitions": {"electron_barrier_eV": "The substrate's conduction edge less the Fermi level.", "hole_barrier_eV": "The Fermi level less the substrate's valence edge.", "work_of_separation_J_per_m2": "The energy to part the interface into two relaxed slabs, with the film still strained.", "shortest_distance_across_A": "The shortest distance between an atom of the substrate and one of the film.", "interface_dipole_eV": "How far joining raises the film's levels against the substrate's, from where a common vacuum level puts them."}, "search": ["the learned potential PET-MAD, with D3's dispersion, relaxed 32 placings, and has a work of separation of 0.62 J/m² for this one", "Mg₄Ta₂O₉ ends, before relaxing and in one cell of its face, in Mg, O₃ at 1.0 Å, Ta at 1.8 Å, Mg at 2.4 Å", "TiTe₂ ends, before relaxing and in one cell of its face, in Te, Ti at 1.7 Å"], "other_endings": [], "bonding": "shortest distance across 3.05 Å (Te–Mg, the film's atom first); contacts within 1.17 times their covalent radii and 0.7 Å of both atoms' shortest: Te–Mg 3.3 per nm² at 3.05–3.06 Å", "structure": {"cell_A": [[10.271, 0.0, 0.0], [-5.135, 8.895, 0.0], [0.0, 0.0, 46.08]], "symbols": "Mg O O O Ta Mg O O O Mg Ta O O O Mg Mg O O O Ta Mg O O O Mg Ta O O O Mg Mg O O O Ta Mg O O O Mg Ta O O O Mg Mg O O O Ta Mg O O O Mg Ta O O O Mg Mg O O O Ta Mg O O O Mg Ta O O O Mg Mg O O O Ta Mg O O O Mg Ta O O O Mg Mg O O O Ta Mg O O O Mg Ta O O O Mg Mg O O O Ta Mg O O O Mg Ta O O O Mg Mg O O O Ta Mg O O O Mg Ta O O O Mg Mg O O O Ta Mg O O O Mg Ta O O O Mg Mg O O O Ta Mg O O O Mg Ta O O O Mg Mg O O O Ta Mg O O O Mg Ta O O O Mg Te Ti Te Te Ti Te Te Ti Te Te Ti Te Te Ti Te Te Ti Te Te Ti Te Te Ti Te Te Ti Te Te Ti Te Te Ti Te Te Ti Te Te Ti Te Te Ti Te", "substrate_atoms": 180, "positions_from_the_learned_potential_A": [[-0.0, 2.96, 7.07], [4.19, 1.39, 7.45], [1.68, 0.12, 7.45], [1.84, 2.93, 7.45], [5.13, 8.89, 8.28], [2.57, 1.48, 8.82], [8.45, 3.15, 9.77], [0.75, 1.3, 9.77], [-1.5, 8.89, 9.77], [-0.0, 2.96, 10.64], [-5.13, 8.89, 11.26], [1.6, 3.02, 12.08], [-0.85, 4.32, 12.08], [-0.75, 1.55, 12.08], [2.57, 1.48, 13.04], [0.0, 2.96, 13.49], [0.97, 1.42, 14.44], [3.42, 0.13, 14.44], [3.32, 2.9, 14.44], [0.0, 0.0, 15.25], [2.57, 1.48, 15.92], [-0.74, 1.29, 16.75], [1.82, 3.16, 16.75], [1.49, 0.0, 16.75], [0.0, 2.96, 17.59], [0.0, 0.0, 18.25], [-1.6, 3.02, 19.06], [0.85, 4.32, 19.06], [0.75, 1.55, 19.06], [2.57, 1.48, 20.02], [0.0, 2.96, 20.47], [4.17, 1.42, 21.42], [1.72, 0.13, 21.42], [1.82, 2.9, 21.42], [0.0, 0.0, 22.26], [2.57, 1.48, 22.9], [-1.82, 3.16, 23.71], [0.74, 1.3, 23.71], [-1.5, 8.88, 23.73], [-0.0, 2.97, 24.69], [-5.12, 8.88, 25.23], [1.63, 3.05, 26.0], [-0.89, 4.34, 26.0], [-0.74, 1.51, 25.99], [2.55, 1.52, 26.64], [-2.57, 7.41, 7.07], [1.62, 5.83, 7.45], [-0.89, 4.57, 7.45], [-0.73, 7.37, 7.45], [7.7, 4.44, 8.28], [-0.0, 5.93, 8.82], [5.88, 7.6, 9.77], [-1.82, 5.75, 9.77], [1.07, 4.44, 9.77], [-2.57, 7.41, 10.64], [-2.57, 4.45, 11.26], [-0.97, 7.47, 12.08], [-3.42, 8.77, 12.08], [-3.32, 6.0, 12.08], [0.0, 5.93, 13.04], [-2.57, 7.41, 13.49], [-1.6, 5.87, 14.44], [0.85, 4.57, 14.44], [0.75, 7.34, 14.44], [-2.57, 4.45, 15.25], [0.0, 5.93, 15.92], [-3.31, 5.73, 16.75], [-0.74, 7.61, 16.75], [-1.08, 4.45, 16.75], [-2.57, 7.41, 17.59], [-2.57, 4.45, 18.25], [-4.17, 7.47, 19.06], [-1.72, 8.77, 19.06], [-1.82, 6.0, 19.06], [0.0, 5.93, 20.02], [-2.57, 7.41, 20.47], [1.6, 5.87, 21.42], [-0.85, 4.57, 21.42], [-0.75, 7.34, 21.42], [-2.57, 4.44, 22.26], [-0.0, 5.93, 22.9], [-4.37, 7.6, 23.73], [-1.84, 5.75, 23.73], [1.07, 4.44, 23.71], [-2.56, 7.41, 24.74], [7.68, 4.44, 25.23], [-0.92, 7.48, 26.05], [-3.43, 8.81, 26.04], [-3.34, 5.94, 26.07], [-0.03, 5.9, 26.64], [5.13, 2.96, 7.07], [9.32, 1.39, 7.45], [6.81, 0.12, 7.45], [6.97, 2.93, 7.45], [-0.0, 8.89, 8.28], [7.7, 1.48, 8.82], [3.32, 3.15, 9.77], [5.88, 1.3, 9.77], [3.64, 8.89, 9.77], [5.13, 2.96, 10.64], [0.0, 8.89, 11.26], [6.73, 3.02, 12.08], [4.28, 4.32, 12.08], [4.39, 1.55, 12.08], [7.7, 1.48, 13.04], [5.14, 2.96, 13.49], [6.1, 1.42, 14.44], [8.55, 0.13, 14.44], [8.45, 2.9, 14.44], [5.14, 0.0, 15.25], [7.7, 1.48, 15.92], [4.39, 1.29, 16.75], [6.96, 3.16, 16.75], [6.62, 0.0, 16.75], [5.14, 2.96, 17.59], [5.14, 0.0, 18.25], [3.54, 3.02, 19.06], [5.99, 4.32, 19.06], [5.88, 1.55, 19.06], [7.7, 1.48, 20.02], [5.14, 2.96, 20.47], [9.3, 1.42, 21.42], [6.85, 0.13, 21.42], [6.95, 2.9, 21.42], [0.0, 8.89, 22.26], [7.7, 1.48, 22.9], [3.33, 3.17, 23.73], [5.87, 1.31, 23.73], [3.64, 8.87, 23.73], [5.13, 2.97, 24.74], [5.13, 0.0, 25.24], [6.78, 3.02, 26.05], [4.25, 4.37, 26.07], [4.37, 1.51, 26.05], [7.74, 1.48, 26.63], [2.57, 7.41, 7.07], [6.76, 5.83, 7.45], [4.24, 4.57, 7.45], [4.4, 7.37, 7.45], [2.57, 4.44, 8.28], [5.13, 5.93, 8.82], [0.75, 7.6, 9.77], [3.31, 5.75, 9.77], [6.2, 4.44, 9.77], [2.57, 7.41, 10.64], [2.57, 4.45, 11.26], [4.17, 7.47, 12.08], [1.72, 8.77, 12.08], [1.82, 6.0, 12.08], [5.14, 5.93, 13.04], [2.57, 7.41, 13.49], [3.54, 5.87, 14.44], [5.99, 4.57, 14.44], [5.88, 7.34, 14.44], [2.57, 4.45, 15.25], [5.14, 5.93, 15.92], [1.82, 5.73, 16.75], [4.39, 7.61, 16.75], [4.05, 4.45, 16.75], [2.57, 7.41, 17.59], [2.57, 4.45, 18.25], [0.97, 7.47, 19.06], [3.42, 8.77, 19.06], [3.32, 6.0, 19.06], [5.14, 5.93, 20.02], [2.57, 7.41, 20.47], [6.73, 5.87, 21.42], [4.28, 4.57, 21.42], [4.39, 7.34, 21.42], [2.56, 4.45, 22.26], [5.14, 5.93, 22.9], [0.76, 7.61, 23.73], [3.3, 5.76, 23.73], [6.2, 4.43, 23.73], [2.57, 7.42, 24.73], [2.57, 4.47, 25.23], [4.22, 7.48, 26.07], [1.69, 8.81, 26.05], [1.79, 5.97, 26.04], [5.13, 5.93, 26.74], [0.71, 6.76, 39.01], [2.18, 8.45, 37.35], [2.91, 6.34, 35.69], [0.69, 6.75, 32.65], [2.14, 8.39, 30.99], [2.92, 6.34, 29.3], [-2.96, 5.49, 39.01], [-1.49, 7.18, 37.35], [-0.76, 5.07, 35.69], [-2.96, 5.5, 32.65], [-1.52, 7.24, 30.99], [-0.76, 5.09, 29.36], [-0.03, 2.95, 39.01], [1.45, 4.64, 37.35], [2.17, 2.52, 35.69], [-0.03, 2.95, 32.6], [1.48, 4.65, 30.98], [2.19, 2.52, 29.37], [3.64, 4.22, 39.01], [5.12, 5.91, 37.35], [5.84, 3.79, 35.69], [3.65, 4.21, 32.65], [5.11, 5.9, 31.01], [5.83, 3.81, 29.3], [6.57, 1.68, 39.01], [8.05, 3.36, 37.35], [8.77, 1.25, 35.69], [6.59, 1.67, 32.65], [8.01, 3.4, 30.98], [8.76, 1.25, 29.37], [4.37, 8.03, 39.01], [0.72, 0.82, 37.35], [-3.7, 7.61, 35.69], [4.36, 8.03, 32.65], [0.7, 0.77, 30.98], [-3.7, 7.6, 29.3], [2.91, 0.41, 39.01], [4.38, 2.09, 37.35], [-0.03, 8.88, 35.69], [2.9, 0.42, 32.65], [4.44, 2.08, 30.99], [-0.03, 8.88, 29.32]], "relaxed_positions_A": [[-0.0, 2.96, 7.07], [4.19, 1.39, 7.45], [1.68, 0.12, 7.45], [1.84, 2.93, 7.45], [5.13, 8.89, 8.28], [2.57, 1.48, 8.82], [8.45, 3.15, 9.77], [0.75, 1.3, 9.77], [-1.5, 8.89, 9.77], [-0.0, 2.96, 10.64], [-5.13, 8.89, 11.26], [1.6, 3.02, 12.08], [-0.85, 4.32, 12.08], [-0.75, 1.55, 12.08], [2.57, 1.48, 13.04], [0.0, 2.96, 13.49], [0.97, 1.42, 14.44], [3.42, 0.13, 14.44], [3.32, 2.9, 14.44], [0.0, 0.0, 15.25], [2.57, 1.48, 15.92], [-0.74, 1.29, 16.75], [1.82, 3.16, 16.75], [1.49, 0.0, 16.75], [0.0, 2.96, 17.59], [0.0, 0.0, 18.25], [-1.6, 3.02, 19.06], [0.85, 4.32, 19.06], [0.75, 1.55, 19.06], [2.57, 1.48, 20.02], [0.0, 2.96, 20.47], [4.17, 1.42, 21.42], [1.72, 0.13, 21.42], [1.82, 2.9, 21.42], [0.0, 0.0, 22.24], [2.57, 1.48, 22.88], [-1.82, 3.15, 23.73], [0.75, 1.29, 23.73], [-1.5, 8.89, 23.74], [0.0, 2.96, 24.68], [-5.12, 8.89, 25.22], [1.61, 3.06, 26.02], [-0.89, 4.31, 26.02], [-0.72, 1.52, 26.02], [2.56, 1.51, 26.48], [-2.57, 7.41, 7.07], [1.62, 5.83, 7.45], [-0.89, 4.57, 7.45], [-0.73, 7.37, 7.45], [7.7, 4.44, 8.28], [-0.0, 5.93, 8.82], [5.88, 7.6, 9.77], [-1.82, 5.75, 9.77], [1.07, 4.44, 9.77], [-2.57, 7.41, 10.64], [-2.57, 4.45, 11.26], [-0.97, 7.47, 12.08], [-3.42, 8.77, 12.08], [-3.32, 6.0, 12.08], [0.0, 5.93, 13.04], [-2.57, 7.41, 13.49], [-1.6, 5.87, 14.44], [0.85, 4.57, 14.44], [0.75, 7.34, 14.44], [-2.57, 4.45, 15.25], [0.0, 5.93, 15.92], [-3.31, 5.73, 16.75], [-0.74, 7.61, 16.75], [-1.08, 4.45, 16.75], [-2.57, 7.41, 17.59], [-2.57, 4.45, 18.25], [-4.17, 7.47, 19.06], [-1.72, 8.77, 19.06], [-1.82, 6.0, 19.06], [0.0, 5.93, 20.02], [-2.57, 7.41, 20.47], [1.6, 5.87, 21.42], [-0.85, 4.57, 21.42], [-0.75, 7.34, 21.42], [-2.57, 4.45, 22.24], [-0.0, 5.93, 22.88], [-4.38, 7.59, 23.75], [-1.83, 5.75, 23.74], [1.07, 4.45, 23.73], [-2.56, 7.41, 24.72], [7.69, 4.44, 25.22], [-0.94, 7.5, 26.07], [-3.45, 8.78, 26.07], [-3.3, 5.95, 26.09], [-0.02, 5.91, 26.48], [5.13, 2.96, 7.07], [9.32, 1.39, 7.45], [6.81, 0.12, 7.45], [6.97, 2.93, 7.45], [-0.0, 8.89, 8.28], [7.7, 1.48, 8.82], [3.32, 3.15, 9.77], [5.88, 1.3, 9.77], [3.64, 8.89, 9.77], [5.13, 2.96, 10.64], [0.0, 8.89, 11.26], [6.73, 3.02, 12.08], [4.28, 4.32, 12.08], [4.39, 1.55, 12.08], [7.7, 1.48, 13.04], [5.14, 2.96, 13.49], [6.1, 1.42, 14.44], [8.55, 0.13, 14.44], [8.45, 2.9, 14.44], [5.14, 0.0, 15.25], [7.7, 1.48, 15.92], [4.39, 1.29, 16.75], [6.96, 3.16, 16.75], [6.62, 0.0, 16.75], [5.14, 2.96, 17.59], [5.14, 0.0, 18.25], [3.54, 3.02, 19.06], [5.99, 4.32, 19.06], [5.88, 1.55, 19.06], [7.7, 1.48, 20.02], [5.14, 2.96, 20.47], [9.3, 1.42, 21.42], [6.85, 0.13, 21.42], [6.95, 2.9, 21.42], [0.0, 8.89, 22.24], [7.7, 1.48, 22.88], [3.32, 3.16, 23.74], [5.88, 1.3, 23.74], [3.64, 8.89, 23.74], [5.13, 2.96, 24.72], [5.14, 0.0, 25.23], [6.76, 3.04, 26.07], [4.23, 4.33, 26.09], [4.4, 1.51, 26.07], [7.73, 1.47, 26.48], [2.57, 7.41, 7.07], [6.76, 5.83, 7.45], [4.24, 4.57, 7.45], [4.4, 7.37, 7.45], [2.57, 4.44, 8.28], [5.13, 5.93, 8.82], [0.75, 7.6, 9.77], [3.31, 5.75, 9.77], [6.2, 4.44, 9.77], [2.57, 7.41, 10.64], [2.57, 4.45, 11.26], [4.17, 7.47, 12.08], [1.72, 8.77, 12.08], [1.82, 6.0, 12.08], [5.14, 5.93, 13.04], [2.57, 7.41, 13.49], [3.54, 5.87, 14.44], [5.99, 4.57, 14.44], [5.88, 7.34, 14.44], [2.57, 4.45, 15.25], [5.14, 5.93, 15.92], [1.82, 5.73, 16.75], [4.39, 7.61, 16.75], [4.05, 4.45, 16.75], [2.57, 7.41, 17.59], [2.57, 4.45, 18.25], [0.97, 7.47, 19.06], [3.42, 8.77, 19.06], [3.32, 6.0, 19.06], [5.14, 5.93, 20.02], [2.57, 7.41, 20.47], [6.73, 5.87, 21.42], [4.28, 4.57, 21.42], [4.39, 7.34, 21.42], [2.57, 4.45, 22.24], [5.14, 5.93, 22.88], [0.75, 7.6, 23.74], [3.32, 5.75, 23.75], [6.2, 4.44, 23.75], [2.57, 7.42, 24.72], [2.57, 4.46, 25.22], [4.2, 7.51, 26.09], [1.68, 8.78, 26.07], [1.82, 5.96, 26.07], [5.14, 5.93, 26.51], [0.7, 6.76, 39.15], [2.18, 8.44, 37.49], [2.9, 6.33, 35.84], [0.69, 6.75, 32.62], [2.15, 8.42, 30.97], [2.9, 6.35, 29.28], [-2.96, 5.49, 39.15], [-1.49, 7.17, 37.49], [-0.76, 5.06, 35.84], [-2.97, 5.5, 32.61], [-1.51, 7.21, 30.97], [-0.76, 5.08, 29.33], [-0.03, 2.94, 39.15], [1.45, 4.63, 37.49], [2.17, 2.52, 35.84], [-0.03, 2.94, 32.59], [1.46, 4.65, 30.97], [2.19, 2.52, 29.33], [3.64, 4.22, 39.15], [5.12, 5.9, 37.49], [5.84, 3.79, 35.84], [3.65, 4.21, 32.61], [5.11, 5.91, 30.94], [5.84, 3.79, 29.28], [6.57, 1.67, 39.15], [8.05, 3.36, 37.49], [8.77, 1.25, 35.84], [6.58, 1.67, 32.62], [8.02, 3.39, 30.97], [8.77, 1.25, 29.33], [4.37, 8.03, 39.15], [0.71, 0.82, 37.49], [-3.7, 7.6, 35.84], [4.37, 8.01, 32.61], [0.7, 0.8, 30.97], [-3.68, 7.61, 29.28], [2.9, 0.4, 39.15], [4.38, 2.09, 37.49], [-0.03, 8.87, 35.84], [2.9, 0.41, 32.62], [4.41, 2.09, 30.97], [-0.02, 8.88, 29.3]], "largest_force_eV_per_A": 0.068}, "run_times": ["structure search with the learned potential PET-MAD and D3 (222 atoms): 518 s on 16 vCPUs (AMD EPYC).", "r²SCAN+rVV10 potentials and edges of a bulk crystal in our DFT code (30 atoms): 8 s on 16 vCPUs (AMD EPYC).", "HSE06 band edges of a bulk crystal in our DFT code (30 atoms): 26 s on 60 vCPUs (AMD EPYC).", "r²SCAN+rVV10 relaxation of a slab in our DFT code, 3 runs (42 to 222 atoms): 68 to 439 s each on 16 vCPUs (AMD EPYC, Intel Xeon).", "r²SCAN+rVV10 single point of a slab in our DFT code (222 atoms): 274 s on 60 vCPUs (AMD EPYC).", "r²SCAN+rVV10 single point of a slab in our DFT code, 2 runs (42 to 180 atoms): 63 to 133 s each on 16 vCPUs (AMD EPYC)."]}